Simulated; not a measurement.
{"title": "Ordered monolayers of R–Si(OH)₃ (R = phenyl) on α-quartz SiO₂(0001) with 9.7 geminal silanols per nm²", "method": "Plane-wave PAW DFT in VASP 6.6.1, at 0 K with no vibrations. rev-vdW-DF2 relaxed the structures, and r²SCAN+rVV10, optB88-vdW and BEEF-vdW are single points on those. The three vdW-DFs use VASP's recommended PAW datasets at 500 eV, and r²SCAN+rVV10 harder ones at 600 eV. The single points have real-space projectors, a dipole correction and on a metal a finer mesh of k-points than the relaxations. Smearing is Gaussian, of 0.15 eV on a metal and otherwise 0.03, and energies are extrapolated to none. At each density, rigid molecules with extended chains were packed from random starts, the learned potential PET-MAD-S with D3 relaxed and varied the best of those, and DFT relaxed the lowest few. The free molecule is the lowest of up to four conformers, with its chain extended.", "known_errors": "This kind of calculation missed our marks against measured monolayers, each of which was compared at its measured density, or else at the one with the lowest energy per molecule. For 33 layers the change of work function was off by 0.5 to 0.6 eV (69 to 87%, by the functional), mostly too negative, which is about as poor as guessing one value. Only 8 of those were measured from a clean face, and there rev-vdW-DF2 was off by 0.4 eV (56%). The tilts of 22 were off by 23° (109%), mostly too large. The thicknesses of 13 were off by 18%, and the densities of 18 by 19%, both mostly too small. The energies are unchecked. A second, harder search of 55 random layers found a packing over 0.1 eV lower for 3 of them, by up to 0.3 eV (16%). It moved their changes of work function, which depend strongly on the packing, by about 0.14 eV (12%) on average, and by up to 1.6 eV. Finer k-points moved 16 layers' energies by at most 0.02 eV (0.3% on average). The layer is a perfect crystal with at most three molecules in its cell, on a flat face. So small a cell can space the heads unevenly, which overstates a layer's crowding. A real layer has disordered chains, domains and pinholes, and may rebuild the face, as thiolates do on Cu, Ag and Au by binding adatoms. The search started from the stated form of the head, with acidic protons free to move, so another form may be lower. No barrier to forming the layer, or to its falling apart, was calculated. The energies leave out the entropy that a gas loses on binding, and any solvent, so they don't by themselves say which density forms. Its silanols aren't condensed with each other, as a real silane layer's partly are.", "face": {"name": "α-quartz SiO₂(0001) with 9.7 geminal silanols per nm²", "made": "The slab was cut from the bulk crystal, with five planes of Si. Its lowest layers are held at the bulk's places, and their cut bonds are capped with OH. Its top was annealed with the learned potential PET-MAD-S 1.6, and r²SCAN+rVV10 then chose among several forms. It keeps the lattice constants of r²SCAN+rVV10, and was relaxed again in each layer's own cell."}, "molecule": {"formula": "C₆H₈O₃Si", "smiles": "O[Si](O)(O)c1ccccc1", "R": "phenyl"}, "equation": "O–H* + R–Si(OH)₃ → O–Si(OH)₂R* + H₂O", "notation": "* marks what is on the face, and a negative energy is downhill from the clean face and the gas. A tilt is from the face's normal, and the thickness runs from the clean face's highest atom to each molecule's highest, both other than H, and is averaged over the cell's molecules. The change of work function is that of the vacuum level over the face, against that under the slab. It leaves out band bending.", "layers": [{"molecules_per_nm²": 4.87, "area_per_molecule_Å²": 20.5, "molecules_in_the_cell": 2, "k_points": "2×4", "energy_of_the_equation_per_molecule_eV": {"rev-vdW-DF2": -0.75, "r²SCAN+rVV10": -0.88, "optB88-vdW": -1.01, "BEEF-vdW": -0.23}, "energy_per_area_in_rev-vdW-DF2_eV_per_nm²": -3.6, "change_of_work_function_eV": {"rev-vdW-DF2": -1.84, "r²SCAN+rVV10": -1.86, "optB88-vdW": -1.85, "BEEF-vdW": -1.85}, "tilt_of_each_tail_degrees": [14, 14], "thickness_Å": 6.1, "each_molecule's_bonds_to_the_face_Å": ["Si–O 1.63", "Si–O 1.63"], "packings_relaxed_with_the_potential": 80, "DFT's_other_packings_above_it_eV_per_molecule": [0.04, 0.19], "notes_on_the_results": {"doubts": ["One of the face's O has moved by 1.0 Å under the layer, and the values include that change of the face."]}}, {"molecules_per_nm²": 3.25, "area_per_molecule_Å²": 30.8, "molecules_in_the_cell": 2, "k_points": "2×2", "energy_of_the_equation_per_molecule_eV": {"rev-vdW-DF2": -0.64, "r²SCAN+rVV10": -0.72, "optB88-vdW": -0.88, "BEEF-vdW": -0.36}, "energy_per_area_in_rev-vdW-DF2_eV_per_nm²": -2.1, "change_of_work_function_eV": {"rev-vdW-DF2": -1.48, "r²SCAN+rVV10": -1.49, "optB88-vdW": -1.48, "BEEF-vdW": -1.46}, "tilt_of_each_tail_degrees": [18, 49], "thickness_Å": 5.5, "each_molecule's_bonds_to_the_face_Å": ["Si–O 1.67", "Si–O 1.63"], "packings_relaxed_with_the_potential": 80, "DFT's_other_packings_above_it_eV_per_molecule": [0.03, 0.1]}], "between_the_densities": {"molecules_per_nm²_with_the_lowest_energy_per_molecule": {"rev-vdW-DF2": 4.87, "r²SCAN+rVV10": 4.87, "optB88-vdW": 4.87, "BEEF-vdW": 3.25}, "one_density_is_within_0.05_eV_of_the_lowest_in_every_method": false, "energy_of_each_added_molecule_eV": {"from 3.25 to 4.87 per nm²": {"rev-vdW-DF2": -1.0, "r²SCAN+rVV10": -1.2, "optB88-vdW": -1.3, "BEEF-vdW": 0.0}}, "note": "An added molecule's energy is a small difference between two layers, which magnifies their errors several times."}, "structure_of_one_layer": {"molecules_per_nm²": 4.87, "cell_Å": [[-8.279, -1.593, 0.0], [0.92, -4.78, 0.0], [0.0, 0.0, 36.0]], "atoms_Å": ["Si 0.43 -2.22 2.10 held", "O -6.88 -2.67 2.70 held", "O 0.05 -3.24 3.29 held", "Si -1.21 -4.04 3.89 held", "O -5.31 -3.87 4.49", "O -1.92 -3.21 5.11", "Si -5.64 -4.90 5.72", "O -7.10 -4.61 6.36", "O -4.54 -4.71 6.90", "Si -7.86 -3.84 7.58", "O -6.94 -2.69 8.29", "O -4.52 -1.75 8.71", "Si -1.13 -4.24 9.36", "O -7.06 -4.74 1.00 held", "H -7.36 -5.67 1.01 held", "O -0.74 -1.32 1.44 held", "H -1.64 -1.59 1.19 held", "O -6.08 -2.06 10.82", "O -5.26 -4.21 9.64", "H -4.64 -4.34 10.43", "Si -3.25 -5.40 2.10 held", "O -2.28 -4.27 2.70 held", "O -4.55 -1.65 3.29 held", "Si -5.81 -2.45 3.89 held", "O -1.62 -0.68 4.49", "O -6.52 -1.62 5.11", "Si -1.95 -1.71 5.71", "O -3.41 -1.41 6.35", "O -0.85 -1.52 6.90", "Si -3.25 -5.42 7.57", "O -2.36 -4.26 8.28", "O 0.05 -3.34 8.73", "Si -5.70 -2.66 9.35", "O -3.38 -1.56 1.00 held", "H -3.68 -2.48 1.01 held", "O -4.42 -4.51 1.44 held", "H -5.32 -4.77 1.19 held", "O -1.53 -3.66 10.83", "O -1.63 -1.02 9.63", "H -0.98 -1.17 10.38", "Si -2.63 -3.39 12.01", "O -3.27 -1.92 11.64", "O -3.84 -4.52 11.84", "C -2.04 -3.46 13.78", "C -1.36 -2.39 14.40", "C -1.03 -2.44 15.75", "C -1.38 -3.55 16.52", "C -2.07 -4.61 15.93", "C -2.39 -4.57 14.57", "H -2.84 -1.58 10.80", "H -3.49 -5.46 11.85", "H -1.10 -1.51 13.82", "H -0.49 -1.60 16.20", "H -1.13 -3.58 17.58", "H -2.36 -5.48 16.52", "H -2.94 -5.41 14.14", "Si -7.24 -1.80 11.94", "O -7.91 -0.34 11.54", "O -8.42 -2.94 11.73", "C -6.66 -1.82 13.70", "C -5.63 -2.66 14.15", "C -5.28 -2.69 15.50", "C -5.97 -1.91 16.42", "C -7.01 -1.08 15.99", "C -7.35 -1.04 14.64", "H -7.44 0.01 10.73", "H -8.07 -3.87 11.77", "H -5.11 -3.32 13.45", "H -4.46 -3.35 15.83", "H -5.70 -1.94 17.48", "H -7.55 -0.46 16.70", "H -8.15 -0.37 14.32"]}, "run_times": ["rev-vdW-DF2 relaxation of a molecule in VASP, with the learned potential PET-MAD-S choosing the steps, 2 runs (18 atoms): 277 to 341 s each on 32 vCPUs (AMD EPYC).", "single points of a molecule in VASP, in rev-vdW-DF2, optB88-vdW, BEEF-vdW (18 atoms): 422 s on 32 vCPUs (AMD EPYC).", "single points of a molecule in VASP, in r²SCAN+rVV10 (18 atoms): 349 s on 32 vCPUs (Intel Xeon).", "rev-vdW-DF2 relaxation of a molecule in VASP, with the learned potential PET-MAD-S choosing the steps (3 atoms): 206 s on 8 vCPUs (AMD EPYC).", "single points of a molecule in VASP, in rev-vdW-DF2, optB88-vdW, BEEF-vdW (3 atoms): 410 s on 8 vCPUs (AMD EPYC).", "single points of a molecule in VASP, in r²SCAN+rVV10 (3 atoms): 295 s on 8 vCPUs (AMD EPYC).", "search over packings with the learned potential PET-MAD-S and D3, 2 runs (72 to 93 atoms): 531 to 803 s each on 32 vCPUs (AMD EPYC).", "rev-vdW-DF2 relaxation in VASP, with the learned potential PET-MAD-S choosing the steps, 9 runs (63 to 93 atoms): 428 to 1,265 s each on 32 vCPUs (AMD EPYC, Intel Xeon).", "rev-vdW-DF2 relaxation in VASP, with the learned potential PET-MAD-S choosing the steps, 2 runs (42 atoms): 476 to 923 s each on 16 vCPUs (AMD EPYC).", "single points in VASP, in rev-vdW-DF2, optB88-vdW, BEEF-vdW, 3 runs (63 to 93 atoms): 428 to 566 s each on 32 vCPUs (AMD EPYC).", "single points in VASP, in r²SCAN+rVV10, 4 runs (42 to 93 atoms): 414 to 635 s each on 32 vCPUs (AMD EPYC).", "single points in VASP, in rev-vdW-DF2, with spin, 2 runs (72 to 93 atoms): 463 to 567 s each on 32 vCPUs (AMD EPYC).", "single points in VASP, in rev-vdW-DF2, optB88-vdW, BEEF-vdW (42 atoms): 645 s on 16 vCPUs (AMD EPYC)."]}